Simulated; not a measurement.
{"series": "Core-level shifts of the host's atoms around a guest on a site of Si next to P on a site of Si in zircon, ZrSiO₄", "what_changes": "the guest and the charge, and with them at times the shape or the kind of site", "about": "These values are gathered from the members' own records, and the series may have further members that aren't given here. A pair of members is compared in the methods that have both. The methods disagree on it if two put it in opposite orders, each by more than any stated margin, and it's otherwise too close to tell if one is within that margin. Signs are counted likewise. A percentage is null where the mean size is within the margin. Agreement between methods doesn't show that they're right.", "quantities": [{"quantity": "the O 1s shift of any O that is bonded to H, or else of the defect's own O, or else of the one whose bonds it changes most, or if our count of bonds finds none, of the one within 5.5 Å that has the largest initial-state shift, against its own site in the perfect crystal (or, if it's on none, the mean of the sites), in eV", "methods_and_checks": ["Each is a ΔSCF shift in VASP, with a whole core hole, on r²SCAN's structure in a cell of 180 sites, and is positive for a higher binding energy. A small v is a vacancy. This method missed its lab check: r²SCAN's shifts of hosts' atoms were a mean 56% off those measured for the same bonds at surfaces, at interfaces and in films, mostly too large at charged defects and too small at neutral ones, and its shifts of guests were 89% off. That of Si–H in silicon had the wrong sign, and no metal's line was checked."], "members": [{"member": "Al_Si–P_Si(0)", "note": "The O is on or near a site of its own, 1.5 Å from the nearest part of the defect, and has 1 P at 1.54 Å and 2 Zr at 2.22 to 2.37 Å. Another O's initial-state shift in r²SCAN is the other way, -0.72 eV against this one's +0.92.", "r²SCAN": 1.11, "HSE06": 1.13, "PBEsol": 1.04}, {"member": "P_Si–P_Si(0)", "note": "The O is on or near a site of its own, 1.5 Å from the nearest part of the defect, and has 1 P at 1.55 Å and 2 Zr at 2.21 to 2.37 Å. Another O's initial-state shift in r²SCAN is the other way, -1.47 eV against this one's +0.97.", "r²SCAN": 1.15, "HSE06": 1.17, "PBEsol": 1.08}], "agreement": {"margin": 0.1, "all methods": {"on_each_member's_sign": {"agree": 2, "disagree": 0}, "on_each_pair's_order": {"agree": 0, "disagree": 0, "too_close_to_tell": 1}}, "HSE06 against r²SCAN": {"on_each_member's_sign": {"agree": 2, "disagree": 0}, "on_each_pair's_order": {"agree": 0, "disagree": 0, "too_close_to_tell": 1}, "mean_difference": 0.02, "mean_absolute_difference_as_percent_of_the_mean_size": 1.8, "mean_absolute_difference_in_changes_between_members_as_percent_of_their_mean_size": null}, "PBEsol against r²SCAN": {"on_each_member's_sign": {"agree": 2, "disagree": 0}, "on_each_pair's_order": {"agree": 0, "disagree": 0, "too_close_to_tell": 1}, "mean_difference": -0.07, "mean_absolute_difference_as_percent_of_the_mean_size": 6.2, "mean_absolute_difference_in_changes_between_members_as_percent_of_their_mean_size": null}}}]}